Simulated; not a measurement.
{"subject": "a clean grain boundary", "material": "WC (WC type)", "boundary": "Σ7 (41-50) twin boundary", "method": "Plane-wave PAW DFT in our DFT code, at 0 K, without vibrations or spin–orbit coupling. The cell is a periodic bicrystal of 88 atoms, with two equivalent boundaries about 12 Å apart. r²SCAN relaxed its atoms (to 0.01 eV/Å, from a shaken start in place of the program's test for saddles) and its third vector, with the other two held at r²SCAN's bulk lattice. The boundary's energy is the bicrystal's excess over the perfect crystal, on the same k-points in the plane. The work of separation is the energy to part one boundary into two faces in the same repeat, so it has no plastic work and no larger reconstruction. The faces are as the cut leaves them, and may keep part of the boundary. r²SCAN relaxed the faces on a coarser mesh, and their energy is on the bicrystal's. The values in PBEsol and RPBE are single points on r²SCAN's structures, scaled evenly to each method's own bulk volume. The bicrystal's mesh has 96 k-points, a Gaussian smearing of 0.15 eV is extrapolated to none, and the smooth cutoff's middle is 450 eV in r²SCAN, 450 eV in PBEsol and 450 eV in RPBE. The search for lower electronic states was on for these energies.", "search": "Potentials only proposed the structures. 4,426 trials, many with annealing, varied the grains' slide and the boundary's number of atoms, in repeats of up to 2 coincidence cells, at the crystal's own composition. Most ran on the learned potential NEP89, and the learned potential PET-MAD ranked the best. The first two searches, which were independent, ended on the same energy. r²SCAN relaxed 4 candidates, and this is the lowest that ended soundly, or the simplest within 0.003 J/m² plus 0.7% of it. The cut is the weakest that the potential found among 80 flat and wavy ones.", "lab_check": "Our energies of conducting compounds' boundaries have no lab check, as we found no usable measurement.", "our_tests": "These are of samples from all our crystals. Of 62 boundaries searched again, about three times as long and from other seeds, 4 fell by 3 to 5% in energy and no other by over 1%. In 30, grains 1.7 times as thick changed the energy by 1.3% on average (at most 6.5%), and the excess volume by 0.03 Å (10% of its mean). Relaxing 13 again, with no symmetry and the program's own tolerances and test for saddles, left 12 within 0.5%, while one grain of the other transformed. On six, VASP's r²SCAN was within 3% of our DFT code's in the work of separation, and in the energy within 4%, or 0.003 J/m² for a twin of 0.02.", "doubts": ["Its work of separation is an upper bound, as a larger repeat or a further search may find a weaker cut."], "geometry": {"relation": "The upper grain is the lower one turned by 180° about the boundary's normal.", "disorientation_deg": 21.8, "lower_grain's_directions": {"x": "[0001]", "y": "[2-310]"}, "r²SCAN_lattice_constants_A": [2.913, 2.913, 2.836], "in_series": ["twins by 180° on planes through [0001], at 38.2° (twice the plane's angle to (11-20))", "twins by 180° about the boundary's normal"]}, "boundary_energy_J_m2": {"r²SCAN": 3.262, "PBEsol": 3.254, "RPBE": 3.014}, "work_of_separation_J_m2": {"r²SCAN": 4.87, "PBEsol": 5.11, "RPBE": 4.09}, "agreement": "The methods agree on the sign of the boundary's energy, and span 8% of r²SCAN's value. The methods agree on the sign of the work of separation, and span 21% of r²SCAN's value.", "r²SCAN_plain_faces": {"about": "r²SCAN relaxed the perfect crystal's slab, 14 Å thick or more and in its smallest repeat, at the flat cut on this plane that the potential found weakest. Where the grains' planes differ, it's the mean of their two slabs. The work to those faces is the work of that cleaving less the boundary's energy.", "work_of_cleaving_the_perfect_crystal_J_m2": 8.46, "work_of_separation_to_those_faces_J_m2": 5.2}, "r²SCAN_form": {"about": "A bond joins unlike atoms within 2.75 Å, so any between like atoms go uncounted. An atom is disturbed if its nearest shells, of twelve or more atoms, lie, as a root mean square, over a tenth of the shortest bond from their places in either grain. A hole's radius is the distance from its middle to the nearest nucleus. Counts are for one boundary.", "excess_volume_A3_per_A2": 0.19, "repeat_in_coincidence_cells": 1, "repeat's_area_A2": 37.8, "the_boundary's_plane_is": "no mirror or glide plane", "disturbed_atoms_per_nm2": 47.6, "net_bonds_missing_per_nm2": 10.6, "bonds_cut_in_separation_per_nm2": 15.9, "shortest_distances_A": {"bicrystal": {"C–C": 1.47, "C–W": 2.13, "W–W": 2.41}, "bulk": {"C–C": 2.84, "C–W": 2.2, "W–W": 2.84}}, "roomiest_hole's_radius_A": {"bicrystal": 2.22, "bulk": 1.82}}, "r²SCAN_sites": {"about": "The 12 most disturbed of the boundary's unlike sites, and then the bulk's.", "columns": ["element", "height_over_the_boundary_A", "in_each_repeat", "bonds", "shortest_bond_A", "mean_bond_A", "voronoi_volume_A3", "bader_charge_e"], "rows": [["W", 1.51, 1, 4, 2.13, 2.15, 12.1, 1.01], ["W", -0.62, 1, 4, 2.15, 2.19, 12.7, 0.98], ["C", -0.62, 1, 4, 2.17, 2.19, 9.5, -0.98], ["C", 0.67, 1, 4, 2.18, 2.2, 9.8, -0.99], ["C", -1.37, 1, 6, 2.21, 2.29, 12.4, -1.49], ["C", 0.04, 1, 6, 2.16, 2.21, 10.8, -1.51], ["C", -1.31, 1, 6, 2.16, 2.17, 9.8, -1.45], ["W", -1.95, 1, 6, 2.14, 2.17, 9.8, 1.43], ["W", 0.31, 1, 6, 2.15, 2.18, 9.9, 1.46], ["C", 1.79, 1, 6, 2.13, 2.19, 10.6, -1.51], ["C", 2.51, 1, 6, 2.17, 2.18, 10.2, -1.48], ["C", -2.13, 1, 6, 2.15, 2.2, 10.9, -1.52], ["W", "bulk", null, 6, 2.2, 2.2, 10.4, 1.49], ["C", "bulk", null, 6, 2.2, 2.2, 10.4, -1.49]]}, "r²SCAN_other_forms": [{"repeat_in_coincidence_cells": 1, "boundary_energy_J_m2": 3.286, "excess_volume_A3_per_A2": 0.14}, {"repeat_in_coincidence_cells": 1, "boundary_energy_J_m2": 3.501, "excess_volume_A3_per_A2": 0.23}], "r²SCAN_structure": {"about": "The relaxed bicrystal, in Cartesian Å. One boundary lies at z = 12.30, and the other at about 0.", "cell": [[2.836, 0.0, 0.0], [0.0, 13.347, 0.0], [0.0, 0.0, 24.604]], "atoms": ["C 1.42 4.89 0.04", "W 0.00 13.10 0.31", "W 0.00 10.26 0.51", "C 1.42 1.43 0.67", "C 1.42 11.79 1.25", "W 0.00 7.58 1.51", "W 0.00 4.78 1.78", "C 1.42 9.15 1.79", "W 0.00 1.85 2.27", "C 1.42 6.29 2.51", "C 1.42 3.44 2.83", "W 0.00 12.25 2.90", "C 1.42 0.56 3.39", "W 0.00 9.46 3.49", "C 1.42 11.02 4.01", "W 0.00 6.57 4.15", "W 0.00 3.75 4.56", "C 1.42 8.19 4.63", "W 0.00 0.90 5.04", "C 1.42 5.30 5.22", "W 0.00 11.37 5.64", "C 1.42 2.49 5.65", "C 1.42 12.97 6.13", "W 0.00 8.49 6.25", "C 1.42 10.09 6.73", "W 0.00 5.62 6.89", "W 0.00 2.80 7.35", "C 1.42 7.23 7.39", "W 0.00 13.31 7.77", "C 1.42 4.36 8.03", "W 0.00 10.40 8.35", "C 1.42 1.54 8.40", "C 1.42 12.00 8.78", "W 0.00 7.59 9.01", "C 1.42 9.20 9.55", "W 0.00 4.65 9.75", "W 0.00 1.82 10.10", "C 1.42 6.29 10.17", "W 0.00 12.29 10.36", "C 1.42 3.30 10.93", "C 1.42 0.45 10.99", "W 0.00 9.64 11.23", "C 1.42 11.23 11.68", "W 0.00 6.88 11.68", "C 1.42 8.45 12.35", "W 0.00 0.25 12.62", "W 0.00 3.09 12.81", "C 1.42 11.92 12.97", "C 1.42 1.56 13.55", "W 0.00 5.76 13.81", "W 0.00 8.57 14.08", "C 1.42 4.20 14.09", "W 0.00 11.50 14.57", "C 1.42 7.06 14.82", "C 1.42 9.91 15.13", "W 0.00 1.10 15.21", "C 1.42 12.79 15.69", "W 0.00 3.88 15.80", "C 1.42 2.33 16.31", "W 0.00 6.78 16.45", "W 0.00 9.60 16.86", "C 1.42 5.16 16.93", "W 0.00 12.45 17.34", "C 1.42 8.04 17.52", "W 0.00 1.98 17.94", "C 1.42 10.86 17.95", "C 1.42 0.37 18.44", "W 0.00 4.85 18.55", "C 1.42 3.26 19.03", "W 0.00 7.72 19.19", "W 0.00 10.55 19.65", "C 1.42 6.12 19.69", "W 0.00 0.04 20.07", "C 1.42 8.98 20.33", "W 0.00 2.94 20.66", "C 1.42 11.81 20.71", "C 1.42 1.35 21.08", "W 0.00 5.76 21.31", "C 1.42 4.15 21.85", "W 0.00 8.69 22.05", "W 0.00 11.53 22.41", "C 1.42 7.06 22.47", "W 0.00 1.06 22.66", "C 1.42 10.05 23.23", "C 1.42 12.90 23.29", "W 0.00 3.70 23.53", "C 1.42 2.12 23.98", "W 0.00 6.46 23.98"]}, "notes_on_the_results": {"doubts": ["In r²SCAN the cleaved cell is spin-polarised."]}, "run_times": ["search for the boundary's low forms, on the learned potential NEP89 (in LAMMPS) and the learned potential PET-MAD, 4 runs: 980 to 1,332 s each on 16 vCPUs (AMD EPYC, Intel Xeon).", "r²SCAN relaxation of the bulk, in our DFT code (2 atoms): 23 s on 16 vCPUs (AMD EPYC).", "r²SCAN relaxation of one form of the boundary, with single points of it and of the perfect crystal, in our DFT code, 3 runs (84 to 88 atoms): 344 to 665 s each on 16 vCPUs (AMD EPYC, Intel Xeon).", "r²SCAN relaxation of one form of the boundary, with single points of it and of the perfect crystal, in our DFT code (176 atoms): 582 s on 32 vCPUs (AMD EPYC).", "r²SCAN single points of the bicrystal and the perfect crystal, in our DFT code (88 atoms): 546 s on 16 vCPUs (AMD EPYC).", "search for the weakest cut, on the learned potential PET-MAD (88 atoms): 110 s on 16 vCPUs (AMD EPYC).", "r²SCAN relaxation and single point of the cleaved cell, in our DFT code, 2 runs (52 to 88 atoms): 59 to 263 s each on one H100.", "PBEsol relaxation of the bulk, in our DFT code (2 atoms): 26 s on 16 vCPUs (AMD EPYC).", "PBEsol single points of the bicrystal and the perfect crystal, in our DFT code (88 atoms): 23 s on one H100.", "PBEsol single point of the cleaved cell, in our DFT code (88 atoms): 40 s on one H100.", "RPBE relaxation of the bulk, in our DFT code (2 atoms): 22 s on 16 vCPUs (AMD EPYC).", "RPBE single points of the bicrystal and the perfect crystal, in our DFT code (88 atoms): 30 s on one H100.", "RPBE single point of the cleaved cell, in our DFT code (88 atoms): 53 s on one H100.", "r²SCAN single points of the bicrystal and the perfect crystal, in our DFT code, 2 runs (84 to 88 atoms): 33 to 36 s each on one H100.", "search for the perfect crystal's weakest flat cut, on the learned potential PET-MAD (52 atoms): 43 s on 8 vCPUs (Intel Xeon)."]}